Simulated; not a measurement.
{"property": "migration barrier, by several methods", "host": "C", "host_structure": "diamond-cubic", "defect": "interstitial Br", "charge": 1, "unpaired_electrons": 0, "definition": "The highest point of the lowest path that was found on which the guest can travel without end in at least one direction, counted from the defect's lowest form (a form is a relaxed local minimum), at a fixed charge and spin. As for diffusion in equilibrium, the path needn't pass through that form, though a guest that starts there has to get out of it first. The guest may take a host atom's site while that atom stays beside it (within 3.3 Å for the lowest form, unless the path has a lower one, and about 4.7 Å on the way, or 0.3 Å more in the larger cell). It leaves out the energy to form the defect, and any trapping at others. That path is r²SCAN's, for travel in all three dimensions. A rough first look in r²SCAN tried the charges +1 and −1. This one was taken as the lowest of those over part of the gap. It needn't be the stable one at a given Fermi level.", "in_every_method": "The structures are r²SCAN's, in fixed supercells on the host's r²SCAN lattice, and the other methods' values are at those. A method shares the doubts of those that it builds on. There is no zero-point, thermal or spin–orbit term, and the two functionals have no added dispersion term. The values are for supercells with no spin polarisation, and a state with opposite moments on two parts of the defect can be lower. A charged cell has a uniform background, and no correction, which would nearly cancel in a barrier.", "check_against_measurements": "The measured barriers were of guests and vacancies, mostly in silicon, all under 2.1 eV, and none of a halogen. RPA+ and CCSD(T) came no nearer than r²SCAN. The search can miss a lower form or path, which no later method would mend, and a measured barrier can include trapping or be along a harder direction.", "methods": [{"method": "r²SCAN", "program": "dft", "how": "Plane-wave PAW DFT, on the host's r²SCAN lattice, with the supercell fixed and all atoms free. Forms were relaxed from many starts and joined by climbing-image elastic bands, in r²SCAN at 420 eV, in 128 sites with one mean-value k-point. The search then went on from its low forms and hops in 432 sites with the Γ point. In all it took 191 relaxations and 187 bands in r²SCAN. r²SCAN's barrier is from single points on the deciding structures, at 520 eV with one mean-value k-point. Those runs were made earlier, and aren't among the times below.", "known_error": "It missed 20 measured barriers in covalent semiconductors by 0.11 eV on average (at worst 0.75 too low).", "barrier_eV": 5.9}, {"method": "HSE06", "program": "dft", "how": "r²SCAN's value, plus the change from r²SCAN to HSE06 in self-consistent single points, in 128 sites at 520 eV with one mean-value k-point.", "known_error": "It missed 20 measured barriers in covalent semiconductors by 0.14 eV on average (at worst 0.76 too low).", "barrier_eV": 5.53}, {"method": "RPA+ on r²SCAN's orbitals", "program": "dft", "how": "r²SCAN's value, plus the change from r²SCAN to exact exchange with random-phase correlation and a local short-range correction, evaluated once on r²SCAN's orbitals. That is for the whole cell of 128 sites at 500 eV, without the cores' correlation, at the one k-point (½, ½, 0).", "known_error": "It missed 19 measured barriers in covalent semiconductors by 0.11 eV on average (at worst 0.78 too low). Another k-point moved its change by up to 0.24 eV in a test with a small gap, and by 0.03 or less in four others.", "barrier_eV": 5.41, "each_run_with_its_scf": ["16.8 minutes on 32 vCPUs, with 23 GiB", "17.6 minutes on 32 vCPUs, with 23 GiB"]}, {"method": "RPA+ on HSE06's orbitals", "program": "dft", "how": "HSE06's value, plus the change from HSE06 to exact exchange with random-phase correlation and a local short-range correction, evaluated once on HSE06's orbitals. That is for the whole cell of 128 sites at 500 eV, without the cores' correlation, at the one k-point (½, ½, 0).", "known_error": "It missed 20 measured barriers in covalent semiconductors by 0.11 eV on average (at worst 0.77 too low). Other k-points moved its change by up to 0.05 eV in five hops in Si and Ge.", "barrier_eV": 5.44, "each_run_with_its_scf": ["19.6 minutes on 32 vCPUs, with 30 GiB", "18.9 minutes on 32 vCPUs, with 30 GiB"]}, {"method": "CCSD(T) embedded in RPA+", "program": "dft", "how": "The value in RPA+ on HSE06's orbitals, plus the change when coupled cluster with singles, doubles and perturbative triples replaces it for 74 electrons on and around 1 Br and 11 C, in the same cell and at the same k-point. It keeps about 8 to 11 virtual natural orbitals for each occupied one, with an MP2 correction for more. The rest of the crystal stays in RPA+.", "known_error": "It missed 20 measured barriers in covalent semiconductors by 0.11 eV on average (at worst 0.73 too low). A larger region or more virtual orbitals moved it by up to 0.03 eV in five simple closed-shell hops.", "barrier_eV": 5.53, "each_run_with_its_scf_and_rpa": ["65.1 minutes on 32 vCPUs, with 35 GiB", "67.0 minutes on 32 vCPUs, with 36 GiB"]}], "warnings_in_those_runs": {"correlation_precision": "With these settings, the correlated method runs partly below double precision."}, "structures": {"about": "r²SCAN's places in the smaller cell, in Å, of the atoms near the change, at the minimum and then at the saddle, where like atoms are paired by nearness. The saddle needn't lie beside the minimum, so the arrows needn't show a single hop, and an atom's periodic image may be nearer to the guest than the place that is shown. A star marks CCSD(T)'s region.", "unit_cell_ang": [[3.56, 0.0, 0.0], [0.0, 3.56, 0.0], [0.0, 0.0, 3.56]], "supercell_ang": [[0.0, 7.12, 7.12], [7.12, 0.0, 7.12], [7.12, 7.12, 0.0]], "atoms": ["Br* 0.00 0.00 0.00 → -0.66 0.68 0.23", "C* 0.63 -1.34 -1.33 → 0.74 -0.11 -0.02", "C* -1.51 -1.81 -0.60 → -0.61 -0.91 -0.84", "C* -0.59 -1.82 -1.51 → 0.28 -1.66 -1.65", "C* -1.33 -1.34 0.62 → -1.54 -1.61 0.21", "C* -2.59 -2.60 -0.89 → -2.45 -2.46 -0.67", "C* -0.88 -2.60 -2.60 → -0.65 -2.48 -2.47", "C* 1.25 -0.76 1.25 → 1.26 -0.77 1.12", "C* 1.22 -0.62 -2.45 → 1.16 -0.69 -2.49", "C* 1.26 -2.43 -0.58 → 1.16 -2.49 -0.68", "C* 1.23 1.22 -0.77 → 1.32 1.06 -0.76", "C* -0.76 1.22 1.23 → -0.91 1.45 1.62", "C -1.61 0.30 -1.61 → -1.58 0.19 -1.66", "C -1.58 2.04 0.24 → -1.73 2.25 0.28", "C -1.70 -3.52 -1.70 → -1.55 -3.34 -1.55", "C 2.12 -1.58 0.31 → 2.09 -1.63 0.22", "C 2.09 0.28 -1.58 → 2.12 0.20 -1.63", "C -2.46 1.13 -0.67 → -2.55 1.15 -0.69", "C -0.58 -2.43 1.26 → -0.65 -2.45 1.11", "C -3.41 -1.57 -1.63 → -3.34 -1.55 -1.55", "C -1.63 -1.57 -3.41 → -1.55 -1.56 -3.34", "C -1.58 0.27 2.09 → -1.65 0.29 2.20", "C 0.20 -3.34 -3.34 → 0.23 -3.32 -3.31", "C -2.44 -0.62 1.22 → -2.44 -0.64 1.13", "C 0.24 2.04 -1.58 → 0.25 1.99 -1.55", "C 2.95 -0.65 -0.64 → 2.96 -0.69 -0.68", "C -2.48 -0.65 -2.48 → -2.46 -0.68 -2.48", "C 2.03 0.24 2.03 → 2.03 0.23 2.01", "C 2.04 -3.33 -1.54 → 2.03 -3.35 -1.56", "C -0.65 2.90 -0.66 → -0.68 2.95 -0.65", "C 0.24 -3.31 0.24 → 0.24 -3.35 0.23", "C 2.03 -1.55 -3.33 → 2.03 -1.57 -3.36", "C 2.02 2.02 0.23 → 2.04 1.99 0.23", "C -3.34 -3.34 0.20 → -3.33 -3.34 0.23", "C 0.31 -1.58 2.12 → 0.23 -1.54 1.99", "C 0.23 0.21 -3.32 → 0.24 0.22 -3.34", "C -0.69 -4.23 -0.69 → -0.66 -4.23 -0.66", "C 0.23 2.02 2.02 → 0.23 2.11 2.15", "C -0.67 1.12 -2.46 → -0.65 1.11 -2.47", "C -3.32 0.21 0.23 → -3.35 0.24 0.24", "C 2.91 1.13 1.12 → 2.92 1.11 1.12", "C 2.92 -2.44 -2.43 → 2.92 -2.45 -2.45", "C 1.11 -4.20 -2.43 → 1.12 -4.23 -2.44", "C 1.11 -2.43 -4.21 → 1.13 -2.45 -4.23", "C -0.67 -0.68 -4.22 → -0.66 -0.66 -4.23", "C -4.22 -0.68 -0.67 → -4.23 -0.66 -0.66", "C 1.12 2.90 1.12 → 1.10 2.89 1.12", "C -0.64 -0.65 2.94 → -0.66 -0.64 2.92", "C -1.54 -3.33 2.04 → -1.54 -3.33 2.01", "C -2.43 -4.20 1.10 → -2.44 -4.22 1.12", "C 3.81 0.24 0.24 → 3.81 0.22 0.23", "C -2.46 2.91 1.11 → -2.54 3.01 1.17", "C 3.81 -1.55 -1.54 → 3.82 -1.56 -1.56", "C 1.12 1.13 2.91 → 1.12 1.12 2.92", "C -3.33 -1.55 2.03 → -3.33 -1.55 2.01", "C 0.23 3.79 0.23 → 0.22 3.80 0.24", "C -4.21 -2.43 1.11 → -4.22 -2.44 1.11"]}, "run_times": ["r²SCAN single point, in the DFT code, 2 runs (129 atoms): 8 to 10 s each on 16 vCPUs (AMD EPYC).", "HSE06 single point, in the DFT code, 2 runs (129 atoms): 23 to 31 s each on 16 vCPUs (AMD EPYC).", "RPA+ single point on r²SCAN's orbitals, in the DFT code, 2 runs (129 atoms): 1,008 to 1,054 s each on 32 vCPUs (AMD EPYC).", "RPA+ single point on HSE06's orbitals, in the DFT code, 2 runs (129 atoms): 1,135 to 1,181 s each on 32 vCPUs (AMD EPYC).", "CCSD(T) within RPA+ single point on HSE06's orbitals, in the DFT code, 2 runs (129 atoms): 3,909 to 4,024 s each on 32 vCPUs (AMD EPYC)."]}